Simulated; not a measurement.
{"material": "Pm-3m CsHgF₃(110) on F-43m GaN(110)", "family": "junctions of semiconductors and insulators", "design": {"substrate": "GaN F-43m", "film": "CsHgF3", "fit": 1}, "method": "One abrupt interface between two stoichiometric slabs in vacuum, at 0 K, with the film strained to the substrate. Indices are on the axes of each space group's standard setting. Each crystal was relaxed beforehand in r²SCAN+rVV10 in VASP. The learned potential PET-MAD ranked its faces and endings, and with D3 chose the arrangement, and but for magnetic metals and some other magnets set the film's thinning and inner displacements and each slab's far face, which DFT holds as they are. r²SCAN+rVV10 in our DFT code (PAW, 480 eV, dipole correction) relaxed up to 6 Å on each side of the interface, and the same atoms of each slab alone, for up to three pairs of endings. The values are those of the pair with the highest work of separation less the cost of its two cuts, which is the potential's less what the bare slabs gain in DFT. Band edges are those of the unstrained bulk crystals in HSE06, plus any spin–orbit shift from r²SCAN in VASP, lined up by the atoms' potentials in each slab's middle, and followed to the interface along any field there.", "check_against_measurements": {"summary": "The valence offsets were compared with published measurements on 103 pairs, whatever face was measured, and the conduction offsets on 40, many of them derived from measured gaps. They were 0.91 and 0.93 eV off (root mean square). Half of the valence offsets were within 0.38 eV, but 19 missed by over 1 eV, and the worst by 3.9 eV. Sorted afterwards, those with a face that is said to be made neutral by a partly filled plane, or with a warning of a field, did no better than predicting no change, and those with a gap of over 6 eV were about 1.2 eV off. The work and the dipole are unchecked. About a fifth of the library was added after this comparison: most of its magnets, ordered alloys and semimetals, every crystal of over 24 atoms, and those with Pr, Nd or a noble gas.", "properties": {"valence offset": {"bar": "missed, with a mean error in a change of 0.92 eV, against a bar of 0.35 and 1.76 for predicting no change", "least_change_taken_as_resolved": "0.95 eV"}, "conduction offset": {"bar": "missed, with a mean error in a change of 0.70 eV, against a bar of 0.35 and 1.42 for predicting no change", "least_change_taken_as_resolved": "0.95 eV"}}}, "known_limit": "Our DFT code often warns that a k-mesh, which is shifted off Γ, lacks the crystal's symmetry. For 107 bulk crystals with that warning, the HSE06 gaps were within 0.1 eV of VASP's. Its effect on the slabs is untested.", "warnings": ["Nothing tests how far the two crystals would react in time, or whether this interface could be grown. Other faces, endings or oxygen contents can give very different values."], "caution": "Some of these results are doubtful; see the notes after them.", "substrate": {"formula": "GaN", "space_group": "F-43m", "lattice_lengths_A": [4.497, 4.497, 4.497], "face": "(110)", "cells_in_the_ending": 1, "outer_planes_before_relaxing": "GaN, GaN at 1.6 Å", "on_the_relaxed_bare_face": "each element's outermost atom lies at a depth of 0.0 Å for N and 0.2 Å for Ga", "hse06_gap_eV": 3.0, "r2scan_rvv10_gap_without_spin_orbit_coupling_eV": 2.14, "spin_orbit_coupling_included": true, "bare_ionisation_energy_eV": 6.67, "bare_electron_affinity_eV": 3.66}, "film": {"formula": "CsHgF3", "space_group": "Pm-3m", "lattice_lengths_A": [4.573, 4.573, 4.573], "face": "(110)", "cells_in_the_ending": 1, "outer_planes_before_relaxing": "F, CsHgF at 1.6 Å (the cut goes through a plane of F₂, and leaves it partly filled, with F)", "on_the_relaxed_bare_face": "each element's outermost atom lies at a depth of 0.0 Å for F, 1.3 Å for Hg and 1.3 Å for Cs", "note": "The lattice lengths are the unstrained crystal's, and the bare levels the strained film's.", "hse06_gap_eV": 2.33, "r2scan_rvv10_gap_without_spin_orbit_coupling_eV": 1.19, "spin_orbit_coupling_included": true, "bare_ionisation_energy_eV": 7.67, "bare_electron_affinity_eV": 5.34}, "fit": "1 cell of CsHgF₃(110) on 2 of GaN(110), with [001] along [001], in 28.6 Å² and 83 atoms; the film is strained by −1.7% and −1.7% in the plane and +2.0% along its normal", "values": {"valence_offset_eV": -1.78, "conduction_offset_eV": -2.45, "work_of_separation_J_per_m2": 2.04, "shortest_distance_across_A": 1.87, "interface_dipole_eV": -0.77, "alignment": "staggered (type II), with the lower conduction edge in CsHgF₃ and the higher valence edge in GaN"}, "standard_errors": {"valence_offset_eV": 0.2, "conduction_offset_eV": 0.2, "interface_dipole_eV": 0.2}, "definitions": {"valence_offset_eV": "The film's valence edge less the substrate's.", "conduction_offset_eV": "The film's conduction edge less the substrate's.", "work_of_separation_J_per_m2": "The energy to part the interface into two relaxed slabs, with the film still strained.", "shortest_distance_across_A": "The shortest distance between an atom of the substrate and one of the film.", "interface_dipole_eV": "How far joining raises the film's levels against the substrate's, from where a common vacuum level puts them.", "standard_errors": "Rough allowances for tied endings, a field in a slab, charge in r²SCAN's bands or a semimetal's gap on the k-mesh. They aren't statistical, and leave out the method's own error."}, "search": ["the learned potential PET-MAD, with D3's dispersion, relaxed 32 placings, and has a work of separation of 2.11 J/m² for this one", "GaN ends, before relaxing and in one cell of its face, in GaN, GaN at 1.6 Å", "CsHgF₃ ends, before relaxing and in one cell of its face, in F, CsHgF at 1.6 Å (the cut goes through a plane of F₂, and leaves it partly filled, with F)"], "other_endings": [], "bonding": "shortest distance across 1.87 Å (F–Ga, the film's atom first); contacts within 1.17 times their covalent radii and 0.7 Å of both atoms' shortest: F–Ga 7.0 per nm² at 1.87–1.88 Å, Hg–N 3.5 per nm² at 2.04 Å, Cs–N 3.5 per nm² at 3.19 Å", "structure": {"cell_A": [[0.0, 4.497, 0.0], [-6.359, 0.0, 0.0], [0.0, 0.0, 56.0]], "symbols": "Ga N Ga N Ga N Ga N Ga N Ga N Ga N Ga N Ga N Ga N Ga N Ga N Ga N Ga N Ga N Ga N Ga N Ga N Ga N Ga N Ga N Ga N Ga N Ga N F Cs Hg F F F Cs Hg F F F Cs Hg F F F Cs Hg F F F Cs Hg F F F Cs Hg F F F Cs Hg F F", "substrate_atoms": 48, "positions_from_the_learned_potential_A": [[-1.59, 2.47, 7.37], [-6.36, 3.36, 7.15], [-3.18, 0.02, 8.7], [-1.59, 1.12, 8.74], [-1.59, 2.26, 10.35], [-3.18, 3.38, 10.33], [-3.18, 0.0, 11.92], [-1.59, 1.12, 11.92], [-1.59, 2.25, 13.51], [-3.18, 3.37, 13.51], [-0.0, 0.0, 15.1], [-1.59, 1.12, 15.1], [-1.59, 2.25, 16.69], [-0.0, 3.37, 16.69], [-3.18, 0.0, 18.28], [-1.59, 1.12, 18.28], [-1.59, 2.25, 19.87], [-3.18, 3.37, 19.86], [-3.19, 0.0, 21.45], [-1.59, 1.12, 21.45], [-1.59, 2.27, 23.04], [-3.18, 3.36, 23.03], [-3.26, 0.06, 24.55], [-1.59, 1.05, 24.56], [-4.77, 2.47, 7.37], [-3.18, 3.36, 7.15], [-6.36, 0.02, 8.7], [-4.77, 1.12, 8.74], [-4.77, 2.26, 10.35], [-6.36, 3.38, 10.33], [0.0, 0.0, 11.92], [-4.77, 1.12, 11.92], [-4.77, 2.25, 13.51], [0.0, 3.37, 13.51], [-3.18, 0.0, 15.1], [-4.77, 1.12, 15.1], [-4.77, 2.25, 16.69], [-3.18, 3.37, 16.69], [0.0, 0.0, 18.28], [-4.77, 1.12, 18.28], [-4.77, 2.25, 19.87], [-0.0, 3.37, 19.86], [-6.35, 0.0, 21.45], [-4.77, 1.12, 21.43], [-4.77, 2.23, 23.07], [-0.0, 3.36, 23.03], [-6.28, 0.06, 24.55], [-4.77, 1.14, 24.59], [-5.64, 3.75, 48.85], [-4.31, 1.5, 47.51], [-0.95, 3.75, 47.6], [-1.34, 1.5, 47.54], [-2.56, 3.75, 46.13], [-5.74, 3.74, 45.78], [-0.93, 1.5, 44.29], [-4.08, 3.75, 44.29], [-4.04, 1.5, 44.29], [-5.71, 3.75, 42.65], [-2.53, 3.75, 42.65], [-4.12, 1.5, 41.0], [-0.94, 3.75, 41.0], [-0.94, 1.5, 41.0], [-2.53, 3.75, 39.35], [-5.71, 3.75, 39.35], [-0.94, 1.5, 37.7], [-4.12, 3.75, 37.7], [-4.12, 1.5, 37.7], [-5.71, 3.75, 36.05], [-2.53, 3.75, 36.05], [-4.12, 1.5, 34.4], [-0.94, 3.75, 34.4], [-0.94, 1.5, 34.4], [-2.53, 3.75, 32.75], [-5.71, 3.75, 32.75], [-0.78, 1.52, 31.17], [-4.03, 3.76, 31.14], [-3.75, 1.52, 30.91], [-5.57, 3.83, 29.65], [-1.7, 2.15, 28.45], [-4.79, 1.61, 27.89], [-1.61, 1.8, 26.46], [-3.22, 3.73, 26.21], [-6.34, 3.71, 26.2]], "relaxed_positions_A": [[-1.59, 2.47, 7.37], [-6.36, 3.36, 7.15], [-3.18, 0.02, 8.7], [-1.59, 1.12, 8.74], [-1.59, 2.26, 10.35], [-3.18, 3.38, 10.33], [-3.18, 0.0, 11.92], [-1.59, 1.12, 11.92], [-1.59, 2.25, 13.51], [-3.18, 3.37, 13.51], [0.0, 0.0, 15.1], [-1.59, 1.12, 15.1], [-1.59, 2.25, 16.69], [0.0, 3.37, 16.69], [-3.18, 0.0, 18.28], [-1.59, 1.12, 18.28], [-1.59, 2.25, 19.87], [-3.18, 3.37, 19.86], [-3.19, 0.0, 21.45], [-1.59, 1.12, 21.46], [-1.59, 2.27, 23.04], [-3.18, 3.36, 23.04], [-3.26, 0.06, 24.54], [-1.59, 1.05, 24.57], [-4.77, 2.47, 7.37], [-3.18, 3.36, 7.15], [-6.36, 0.02, 8.7], [-4.77, 1.12, 8.74], [-4.77, 2.26, 10.35], [-6.36, 3.38, 10.33], [0.0, 0.0, 11.92], [-4.77, 1.12, 11.92], [-4.77, 2.25, 13.51], [0.0, 3.37, 13.51], [-3.18, 0.0, 15.1], [-4.77, 1.12, 15.1], [-4.77, 2.25, 16.69], [-3.18, 3.37, 16.69], [0.0, 0.0, 18.28], [-4.77, 1.12, 18.28], [-4.77, 2.25, 19.87], [-0.0, 3.37, 19.86], [-6.36, 0.0, 21.45], [-4.77, 1.12, 21.44], [-4.77, 2.23, 23.07], [-0.01, 3.36, 23.04], [-6.29, 0.06, 24.55], [-4.78, 1.14, 24.6], [-5.59, 3.75, 48.77], [-4.26, 1.5, 47.43], [-0.9, 3.75, 47.52], [-1.28, 1.5, 47.45], [-2.51, 3.74, 46.04], [-5.69, 3.74, 45.69], [-0.88, 1.5, 44.21], [-4.03, 3.75, 44.2], [-3.99, 1.5, 44.21], [-5.66, 3.75, 42.56], [-2.48, 3.75, 42.56], [-4.07, 1.5, 40.91], [-0.89, 3.75, 40.91], [-0.89, 1.5, 40.91], [-2.48, 3.75, 39.26], [-5.66, 3.75, 39.26], [-0.89, 1.5, 37.61], [-4.07, 3.75, 37.61], [-4.07, 1.5, 37.61], [-5.66, 3.75, 35.96], [-2.48, 3.75, 35.96], [-4.07, 1.5, 34.31], [-0.89, 3.75, 34.31], [-0.89, 1.5, 34.31], [-2.48, 3.75, 32.66], [-5.66, 3.75, 32.66], [-0.73, 1.52, 31.06], [-3.96, 3.75, 31.05], [-3.75, 1.5, 31.05], [-5.52, 3.82, 29.62], [-1.78, 2.24, 28.46], [-4.79, 1.58, 27.76], [-1.64, 1.85, 26.45], [-3.24, 3.75, 26.23], [-6.34, 3.73, 26.23]], "largest_force_eV_per_A": 0.031}, "notes_on_the_results": {"warnings": ["The slab of CsHgF₃ carries a field, by which its levels are put 0.17 eV lower at the interface than in its middle. The values are less sure for that.", "CsHgF₃'s bare levels, and so the dipole, are those of its partly filled plane, and may be far from a real surface's. So may the line-up, where the crystals hardly bond.", "In r²SCAN's narrower gaps the two crystals' bands overlap, so charge that passes between them may make the offsets too small.", "The joined cell has rearranged, moving an atom of F in CsHgF₃ by 3.6 Å, and another search could end elsewhere.", "The crystals have begun to react or mix, and the values include that. These atoms have lost at least half of their shortest bonds to their own crystal, and are bonded to the other: 1 F of CsHgF₃ (from Hg to Ga)."]}, "run_times": ["structure search with the learned potential PET-MAD and D3 (83 atoms): 176 s on 16 vCPUs (AMD EPYC).", "r²SCAN+rVV10 potentials and edges of a bulk crystal in our DFT code, 2 runs (2 to 5 atoms): 5 to 6 s each on 16 vCPUs (AMD EPYC).", "HSE06 band edges of a bulk crystal in our DFT code, 2 runs (2 to 5 atoms): 4 to 5 s each on 16 vCPUs (AMD EPYC).", "r²SCAN+rVV10 relaxation of a slab in our DFT code, 3 runs (35 to 83 atoms): 70 to 435 s each on 16 vCPUs (Intel Xeon).", "r²SCAN+rVV10 single point of a slab in our DFT code, 3 runs (35 to 83 atoms): 36 to 171 s each on 16 vCPUs (AMD EPYC, Intel Xeon)."]}